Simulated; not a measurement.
{"formula": "HgSc(CO3)2", "space_group": "P-1", "property": "Bader charges", "method": {"name": "r²SCAN, with Bader's analysis of the density", "program": "our DFT code", "known_error": "In our tests on over 100 crystals, our DFT code's and VASP's mean charges of an element differed by 0.01 e in the median, and by about 0.3 e at most, in perchlorates, where our DFT code's match a calculation with all the electrons."}, "notes": ["Sites are numbered by element in the order of the structure's list, and are given only where an element's atoms differ by 0.05 e or more.", "A Bader charge is not an oxidation state: in a salt it's usually smaller, and in an alloy it also counts how the atoms share the space.", "Our own script averages the atoms' charges, and gives any maximum of the density on a bond between two like atoms of a non-metal or metalloid to those atoms.", "The values leave out spin–orbit coupling.", "The remaining notes are on the crystal's structure and ground state.", "The gap in r²SCAN is typically 20 to 30% too narrow, by our tests."], "values": {"mean_charges_e": {"Hg": 0.71, "Sc": 2.21, "C": 2.4, "O": -1.29}, "charges_of_unlike_sites_e": {"O1": -1.3, "O2": -1.3, "O3": -1.3, "O4": -1.31, "O5": -1.29, "O6": -1.23}, "mean_basin_volumes_Å3": {"Hg": 24.0, "Sc": 8.5, "C": 2.9, "O": 14.1}}, "structure": {"cell": {"a": 6.165, "b": 6.37, "c": 6.583, "alpha": 74.79, "beta": 88.84, "gamma": 80.32}, "sites": [["Hg", "2i", 0.1175, 0.0887, 0.3479], ["Sc", "2i", 0.3146, 0.3433, 0.7747], ["C", "2i", 0.1992, 0.5942, 0.2893], ["C", "2i", 0.4336, 0.8166, 0.8083], ["O", "2i", 0.0219, 0.627, 0.181], ["O", "2i", 0.238, 0.4331, 0.4565], ["O", "2i", 0.3371, 0.6647, 0.7837], ["O", "2i", 0.3416, 0.0168, 0.7559], ["O", "2i", 0.3413, 0.7225, 0.2322], ["O", "2i", 0.3624, 0.2343, 0.1126]], "relaxed_in": "r²SCAN", "starting_structure": "a guess, made by putting other elements into another crystal's structure, and relaxing or resizing it with learned potentials"}, "ground_state": {"method": "r²SCAN", "program": "our DFT code", "energy_above_hull_meV_per_atom": 0, "magnetic_order": "none"}, "run_times": {"this_property": ["Our DFT code, r²SCAN single point with Bader charges (20 atoms, 180 k-points): 9 s on 16 vCPUs (AMD EPYC)."]}}